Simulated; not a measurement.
{"material": "Pmmn Cu₃Al(100) on I-42d SiO₂(101)", "family": "metals on semiconductors and insulators", "design": {"substrate": "SiO2 I-42d", "film": "Cu3Al", "fit": 1}, "method": "One abrupt interface between two stoichiometric slabs in vacuum, at 0 K, with the film strained to the substrate. Indices are on the axes of each space group's standard setting. Each crystal was relaxed beforehand in r²SCAN+rVV10 in VASP. The learned potential PET-MAD ranked its faces and endings, and with D3 chose the arrangement, and but for magnetic metals and some other magnets set the film's thinning and inner displacements and each slab's far face, which DFT holds as they are. r²SCAN+rVV10 in our DFT code (PAW, 480 eV, dipole correction) relaxed up to 6 Å on each side of the interface, and the same atoms of each slab alone, for up to three pairs of endings. The values are those of the pair with the highest work of separation less the cost of its two cuts, which is the potential's less what the bare slabs gain in DFT. Band edges are those of the unstrained bulk crystals in HSE06, plus any spin–orbit shift from r²SCAN in VASP, lined up by the atoms' potentials in each slab's middle, and followed to the interface along any field there.", "check_against_measurements": {"summary": "The barriers were compared with published measurements on 249 pairs, whatever face was measured and with a pair's two barriers related by its measured gap, and were 0.45 eV off for electrons and 0.53 for holes (root mean square), with the largest misses on wide gaps. Their differences between two substrates under one metal beat predicting none, though for electrons only narrowly without the gaps of over 5 eV, but those between two metals on one substrate didn't: they were 0.44 eV off against 0.38, though 70% of those measured at 0.2 eV or more had the right sign. The works were compared with those of 62 pairs, mostly from liquid drops on ceramics or glass and then raised by 28% (the median by which the solid metals' calculated surface energies exceed their liquids' measured surface tensions), and were 0.76 J/m² too high on average, most of all on nitrides, SiC and diamond, and their differences were worse than predicting none (1.04 against 0.54 J/m²). The dipole is unchecked. Where two metals' barriers were calculated to differ by 0.65 eV or more, the measured difference was typically a third of that, so a ranking of metals is the calculation's, and may not hold in real contacts. The 25 electron barriers that were calculated at 0.6 eV or less, with 1.5 eV or more for holes, were 0.5 eV too low on average. About a fifth of the library was added after this comparison: most of its magnets, ordered alloys and semimetals, every crystal of over 24 atoms, and those with Pr, Nd or a noble gas. Eleven electron barriers with those metals, seven of them Cr's, were then 0.77 eV off, or 0.43 without Cr on BN, which was 2.2 eV too low. Three more were stopped unfinished.", "properties": {"electron barrier": {"bar": "missed, with an error in a change of substrate of 0.63 eV, against a bar of 0.40 and 1.31 for predicting no change", "least_change_taken_as_resolved": "0.65 eV"}, "hole barrier": {"bar": "missed, with an error in a change of substrate of 0.80 eV, against a bar of 0.40 and 1.71 for predicting no change", "least_change_taken_as_resolved": "0.8 eV"}}, "failed": {"a barrier's change between two metals on one substrate": "an error of 0.44 eV, against a bar of 0.40 and 0.38 for predicting no change", "work of separation": "an error in a change of 1.04 J/m², against a bar of 0.45 and 0.54 for predicting no change"}}, "known_limit": "Against measurements of liquid metals on crystals with a gap, this method's works of separation did worse than predicting no change. They are those of ideal, clean faces, and can be many times the measured ones, above all on diamond, SiC and nitrides. Our DFT code often warns that a k-mesh, which is shifted off Γ, lacks the crystal's symmetry. For 107 bulk crystals with that warning, the HSE06 gaps were within 0.1 eV of VASP's. Its effect on the slabs is untested.", "warnings": ["Nothing tests how far the two crystals would react in time, or whether this interface could be grown. Other faces, endings or oxygen contents can give very different values."], "caution": "Some of these results are doubtful; see the notes after them.", "substrate": {"formula": "SiO2", "space_group": "I-42d", "lattice_lengths_A": [4.886, 4.886, 7.298], "face": "(101)", "cells_in_the_ending": 2, "outer_planes_before_relaxing": "O, Si₂O₂ at 1.6 Å, O₂ at 2.0 Å, Si₂O₂ at 2.5 Å", "on_the_relaxed_bare_face": "each element's outermost atom lies at a depth of 0.0 Å for O and 1.1 Å for Si", "hse06_gap_eV": 7.83, "r2scan_rvv10_gap_without_spin_orbit_coupling_eV": 6.53, "spin_orbit_coupling_included": false, "bare_ionisation_energy_eV": 9.91, "bare_electron_affinity_eV": 2.08}, "film": {"formula": "Cu3Al", "space_group": "Pmmn", "lattice_lengths_A": [4.175, 5.096, 4.498], "face": "(100)", "cells_in_the_ending": 1, "outer_planes_before_relaxing": "Cu₃Al, Cu₃Al at 2.1 Å", "on_the_relaxed_bare_face": "each element's outermost atom lies at a depth of 0.0 Å for Al and 0.2 Å for Cu", "note": "The lattice lengths are the unstrained crystal's, and the bare levels the strained film's.", "bare_work_function_eV": 4.97}, "fit": "2 cells of Cu₃Al(100) on 2 of SiO₂(101), with [010] along [010], in 42.9 Å² and 108 atoms; the film is strained by −2.4% and −4.1% in the plane and +1.7% along its normal", "values": {"electron_barrier_eV": 3.08, "hole_barrier_eV": 4.75, "work_of_separation_J_per_m2": 0.92, "shortest_distance_across_A": 1.8, "interface_dipole_eV": -0.19}, "standard_errors": {"electron_barrier_eV": 0.08, "hole_barrier_eV": 0.08, "interface_dipole_eV": 0.08}, "definitions": {"electron_barrier_eV": "The substrate's conduction edge less the Fermi level.", "hole_barrier_eV": "The Fermi level less the substrate's valence edge.", "work_of_separation_J_per_m2": "The energy to part the interface into two relaxed slabs, with the film still strained.", "shortest_distance_across_A": "The shortest distance between an atom of the substrate and one of the film.", "interface_dipole_eV": "How far joining raises the film's levels against the substrate's, from where a common vacuum level puts them.", "standard_errors": "Rough allowances for tied endings, a field in a slab, charge in r²SCAN's bands or a semimetal's gap on the k-mesh. They aren't statistical, and leave out the method's own error."}, "search": ["the learned potential PET-MAD, with D3's dispersion, relaxed 64 placings of 2 pairs of endings, and has a work of separation of 2.13 J/m² for this one", "SiO₂(101) is made neutral by a partly filled outer plane, and ends, before relaxing and in 2 cells of its face, in O, Si₂O₂ at 1.6 Å, O₂ at 2.0 Å, Si₂O₂ at 2.5 Å", "Cu₃Al ends, before relaxing and in one cell of its face, in Cu₃Al, Cu₃Al at 2.1 Å"], "other_endings": ["in the same DFT with SiO₂ ending in O, O at 0.4 Å, Si₂O at 0.9 Å, O₂ at 2.5 Å, which ranks 0.36 J/m² behind: electron barrier 3.07 eV, hole barrier 4.76 eV, dipole −4.25 eV and work of separation 1.40 J/m², with a bare ionisation energy of 13.98 eV for SiO₂ and Al–O nearest across (its joined cell's furthest atom, of O, moved 2.22 Å; less sure, for a field in a slab, states deep in a bare slab's gap, a rearranged joined cell and a rearranged bare slab)"], "bonding": "shortest distance across 1.80 Å (Al–O, the film's atom first); contacts within 1.17 times their covalent radii and 0.7 Å of both atoms' shortest: Al–O 2.3 per nm² at 1.80 Å, Cu–O 2.3 per nm² at 2.14 Å, Cu–Si 4.7 per nm² at 2.38–2.78 Å", "structure": {"cell_A": [[4.886, 0.0, 0.0], [0.0, 8.782, 0.0], [0.0, 0.0, 46.08]], "symbols": "O Si Si O O O O O O Si Si O O Si Si O O O O O O Si Si O O Si Si O O O O O O Si Si O O Si Si O O O O O O Si Si O O Si Si O O O O O O Si Si O Cu Cu Cu Al Cu Cu Cu Al Cu Cu Cu Al Cu Cu Cu Al Cu Cu Cu Al Cu Cu Cu Al Cu Cu Cu Al Cu Cu Cu Al Cu Cu Cu Al Cu Cu Cu Al Cu Cu Cu Al Cu Cu Cu Al", "substrate_atoms": 60, "positions_from_the_learned_potential_A": [[2.98, 2.51, 7.03], [4.62, 6.59, 9.08], [2.4, 2.22, 8.42], [3.55, 5.54, 8.63], [1.16, 1.14, 8.6], [1.74, 3.58, 9.2], [4.25, 8.09, 9.12], [1.18, 6.15, 9.45], [3.54, 1.76, 9.56], [2.33, 4.97, 9.59], [4.84, 0.84, 9.57], [2.95, 5.14, 11.07], [0.5, 0.66, 11.09], [0.0, 0.63, 12.62], [2.44, 5.02, 12.62], [3.66, 8.36, 12.69], [1.22, 3.97, 12.69], [1.92, 6.46, 13.13], [4.36, 2.07, 13.13], [1.22, 0.16, 13.57], [3.66, 4.56, 13.57], [2.44, 7.9, 13.64], [4.89, 3.5, 13.64], [2.97, 7.82, 15.16], [0.53, 3.43, 15.16], [0.0, 3.35, 16.68], [2.44, 7.74, 16.68], [3.66, 2.3, 16.75], [1.22, 6.69, 16.75], [1.92, 0.39, 17.19], [4.36, 4.78, 17.19], [1.22, 2.88, 17.63], [3.66, 7.27, 17.63], [2.44, 1.83, 17.69], [4.89, 6.22, 17.69], [2.97, 1.75, 19.22], [0.53, 6.14, 19.22], [0.0, 6.06, 20.74], [2.44, 1.67, 20.74], [3.66, 5.01, 20.81], [1.22, 0.62, 20.81], [1.92, 3.11, 21.25], [4.36, 7.5, 21.25], [1.21, 5.6, 21.69], [3.66, 1.2, 21.7], [2.43, 4.56, 21.72], [4.88, 0.15, 21.76], [2.97, 4.56, 23.24], [0.48, 0.01, 23.32], [4.81, 0.07, 24.83], [2.23, 4.57, 24.66], [3.59, 7.85, 25.11], [0.87, 3.7, 24.51], [1.8, 6.03, 25.21], [4.33, 1.57, 25.17], [1.13, 8.46, 25.92], [3.31, 3.92, 25.69], [2.38, 7.3, 26.06], [4.69, 3.09, 25.55], [0.52, 3.15, 27.01], [0.94, 5.63, 38.93], [4.61, 7.82, 38.94], [2.16, 7.82, 38.94], [3.38, 5.62, 39.05], [3.38, 8.61, 36.82], [4.59, 6.41, 36.82], [2.16, 6.41, 36.82], [0.93, 8.6, 36.82], [0.93, 5.64, 34.71], [4.6, 7.82, 34.71], [2.16, 7.83, 34.71], [3.38, 5.64, 34.71], [3.38, 8.59, 32.6], [4.6, 6.41, 32.6], [2.16, 6.41, 32.62], [0.93, 8.6, 32.6], [0.94, 5.65, 30.48], [4.6, 7.83, 30.46], [2.15, 7.82, 30.46], [3.37, 5.66, 30.52], [3.37, 8.56, 28.35], [4.59, 6.41, 28.37], [2.16, 6.45, 28.26], [0.91, 8.6, 27.97], [0.94, 1.24, 38.93], [4.61, 3.43, 38.94], [2.16, 3.43, 38.94], [3.38, 1.23, 39.05], [3.38, 4.22, 36.82], [4.59, 2.02, 36.82], [2.16, 2.02, 36.82], [0.93, 4.21, 36.82], [0.93, 1.24, 34.71], [4.6, 3.43, 34.71], [2.16, 3.43, 34.71], [3.38, 1.25, 34.71], [3.38, 4.21, 32.6], [4.6, 2.02, 32.62], [2.16, 2.02, 32.61], [0.93, 4.21, 32.6], [0.93, 1.22, 30.52], [4.61, 3.43, 30.5], [2.14, 3.42, 30.5], [3.38, 1.23, 30.52], [3.33, 4.26, 28.51], [4.57, 1.92, 28.47], [2.17, 1.94, 28.48], [0.94, 4.27, 28.34]], "relaxed_positions_A": [[2.98, 2.51, 7.03], [4.62, 6.59, 9.08], [2.4, 2.22, 8.42], [3.55, 5.54, 8.63], [1.16, 1.14, 8.6], [1.74, 3.58, 9.2], [4.25, 8.09, 9.12], [1.18, 6.15, 9.45], [3.54, 1.76, 9.56], [2.33, 4.97, 9.59], [4.84, 0.84, 9.57], [2.95, 5.14, 11.07], [0.5, 0.66, 11.09], [0.0, 0.63, 12.62], [2.44, 5.02, 12.62], [3.66, 8.36, 12.69], [1.22, 3.97, 12.69], [1.92, 6.46, 13.13], [4.36, 2.07, 13.13], [1.22, 0.16, 13.57], [3.66, 4.56, 13.57], [2.44, 7.9, 13.64], [4.89, 3.5, 13.64], [2.97, 7.82, 15.16], [0.53, 3.43, 15.16], [0.0, 3.35, 16.68], [2.44, 7.74, 16.68], [3.66, 2.3, 16.75], [1.22, 6.69, 16.75], [1.92, 0.39, 17.19], [4.36, 4.78, 17.19], [1.22, 2.88, 17.63], [3.66, 7.27, 17.63], [2.44, 1.83, 17.69], [4.89, 6.22, 17.69], [2.97, 1.75, 19.22], [0.53, 6.14, 19.22], [0.0, 6.06, 20.74], [2.44, 1.67, 20.74], [3.66, 5.01, 20.81], [1.22, 0.62, 20.81], [1.92, 3.11, 21.25], [4.36, 7.5, 21.25], [1.22, 5.61, 21.67], [3.67, 1.21, 21.69], [2.44, 4.56, 21.74], [4.89, 0.15, 21.78], [2.99, 4.57, 23.25], [0.49, -0.01, 23.31], [4.89, 0.05, 24.86], [2.27, 4.56, 24.69], [3.7, 7.79, 25.17], [0.91, 3.7, 24.51], [1.87, 6.02, 25.24], [4.4, 1.55, 25.17], [1.26, 8.49, 25.85], [3.35, 3.88, 25.68], [2.43, 7.31, 26.1], [4.75, 3.06, 25.57], [0.59, 3.15, 27.01], [0.94, 5.64, 39.03], [4.61, 7.84, 39.03], [2.16, 7.84, 39.03], [3.38, 5.64, 39.15], [3.38, 8.63, 36.91], [4.59, 6.42, 36.91], [2.16, 6.42, 36.91], [0.93, 8.61, 36.92], [0.93, 5.65, 34.81], [4.6, 7.84, 34.81], [2.16, 7.84, 34.81], [3.38, 5.65, 34.81], [3.38, 8.6, 32.69], [4.61, 6.42, 32.67], [2.17, 6.43, 32.7], [0.94, 8.61, 32.68], [0.95, 5.63, 30.55], [4.6, 7.81, 30.54], [2.14, 7.8, 30.54], [3.37, 5.63, 30.6], [3.36, 8.58, 28.39], [4.58, 6.41, 28.44], [2.18, 6.46, 28.3], [0.91, 8.6, 28.28], [0.94, 1.25, 39.03], [4.61, 3.45, 39.03], [2.16, 3.45, 39.03], [3.38, 1.25, 39.15], [3.38, 4.23, 36.91], [4.59, 2.03, 36.91], [2.16, 2.03, 36.91], [0.93, 4.22, 36.92], [0.93, 1.26, 34.81], [4.6, 3.45, 34.81], [2.16, 3.45, 34.81], [3.38, 1.26, 34.81], [3.38, 4.21, 32.68], [4.6, 2.03, 32.7], [2.16, 2.03, 32.69], [0.94, 4.22, 32.68], [0.93, 1.21, 30.59], [4.61, 3.42, 30.56], [2.14, 3.41, 30.57], [3.38, 1.21, 30.6], [3.33, 4.26, 28.59], [4.56, 1.96, 28.53], [2.17, 1.96, 28.55], [0.93, 4.29, 28.36]], "largest_force_eV_per_A": 0.024}, "notes_on_the_results": {"warnings": ["The slab of SiO₂ carries a field, by which its levels are put 0.55 eV higher at the interface than in its middle. The values are less sure for that.", "Alone, the slab of SiO₂ has states deep in its gap, as a face that isn't fully reconstructed does. Its bare levels, the dipole and the work may therefore be far from a real surface's, and so may the line-up where the crystals hardly bond.", "Alone, the slab of SiO₂ has rearranged, moving an atom of Si by 1.9 Å. Its bare levels are that slab's, and the work is measured against it."]}, "run_times": ["structure search with the learned potential PET-MAD and D3 (108 atoms): 535 s on 16 vCPUs (AMD EPYC).", "r²SCAN+rVV10 potentials and edges of a bulk crystal in our DFT code (6 atoms): 6 s on 16 vCPUs (AMD EPYC).", "HSE06 band edges of a bulk crystal in our DFT code (6 atoms): 8 s on 16 vCPUs (AMD EPYC).", "r²SCAN+rVV10 relaxation of a slab in our DFT code, 5 runs (48 to 108 atoms): 71 to 513 s each on 16 vCPUs (AMD EPYC).", "r²SCAN+rVV10 single point of a slab in our DFT code, 5 runs (48 to 108 atoms): 34 to 303 s each on 16 vCPUs (AMD EPYC)."]}